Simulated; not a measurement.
{"property": "how strain changes a point defect's energies", "host": "zircon-type HfSiO4", "formula": "HfSiO4", "defect": "F on a site of O paired with Si on a site of Hf", "symbol": "F_O–Si_Hf", "method": "Plane-wave PAW DFT, in a supercell of 180 sites with one k-point away from Γ, Gaussian smearing of 0.01 eV and no symmetry, at 0 K and without vibrations, dispersion or spin–orbit coupling. Each charge starts from its own lowest site, structure and spin, which a search of many sites, rebonded shapes and random moves had found in r²SCAN and HSE06, without strain and with an older build. HSE06 relaxed the atoms to 0.005 eV/Å without strain, and to 0.01 at each strain of the series. DD-r²SCAN and r²SCAN each moved the atoms again, without strain. Each method has its own lattice and elastic constants, and its cutoff's middle is 510 eV in HSE06, 570 eV in DD-r²SCAN and 570 eV in r²SCAN. DD-r²SCAN is a dielectric-dependent global hybrid on r²SCAN, whose 26.9% of exact exchange is the inverse of r²SCAN's optical permittivity. Each relaxed cell was searched for lower electronic states, with an open shell's net spin held. A strained one starts from the unstrained structure and magnetic order, so another form may come lower under strain. Dipoles come from the stress less the perfect supercell's, averaged over the defect's own symmetry. Charged formation energies have Kumagai and Oba's correction, with r²SCAN's static permittivity and its slope in the strain. Their dipoles take the band edge's own slope, in place of the program's estimated offset.", "known_error": "Against measurements, and as a share of their mean size, HSE06 missed the volumes of 12 dopants in Si, Ge, GaAs and diamond by 20% on average, the pressure shifts of 16 levels in Si, Ge, GaAs and InP by 19%, and the traceless dipoles of 6 defects in Si and diamond by 26%, with every clear sign right. Most of those levels' shifts are largely the band's own. No other host was checked, and so no oxide or nitride.", "definitions": "Strain and stress are positive in tension. The conventional cell's a lies along x and its b in the plane of x and y, and tensors are listed as xx, yy, zz, yz, xz and xy. The elastic dipole is minus the formation energy's slope in the strain, with the atoms' chemical potentials fixed. The relaxation volume is that energy's slope in the pressure, where 1 Å³ is 6.24 meV/GPa. It's the crystal's change of volume at a fixed number of sites. An atom's listed neighbours are only its nearest, and may leave out bonds that are over about a tenth longer. A charged defect's values depend on where its electrons go, and have the Fermi level tied to the valence band's top unless they name the conduction band. Where a strain splits either edge, dipoles and slopes take its mean, while the series takes the highest valence state and the lowest conduction one. Under biaxial strain the crystal is a film on the named plane with a free face, and under uniaxial stress a bar along the named direction with free sides, both by linear elasticity. Slopes are for the printed orientation under each equivalent plane or direction. The series takes at each sign the one that lowers the energy most, as if the defect could turn. Each charge is oriented and turned by itself, so the difference of two charges' printed slopes needn't be a level's. The values hold only for the printed form and its copies under the host's symmetry. Any form on an unlike site or along an unlike bond wasn't strained, though it can lie close in energy and have slopes of the other sign.", "notes": ["By the search it can also take the charge -5 and +2, at which it wasn't strained.", "All the methods share a supercell and k-point that needn't have the host's symmetry. Where an unpaired electron has nearly equal orbitals to choose from, that can pick one or turn the dipole.", "At a biaxial strain of -2% in HSE06, the charge 0 may have changed its form, as an atom moved 0.36 Å."], "host_crystal": {"space_group": "I4_1/amd", "a_b_c_Å": {"HSE06": [6.591, 6.591, 5.958], "DD-r²SCAN": [6.552, 6.552, 5.937], "r²SCAN": [6.581, 6.581, 5.971]}, "volume_per_atom_Å3": {"HSE06": 10.78, "DD-r²SCAN": 10.62, "r²SCAN": 10.78}, "bulk_modulus_GPa": {"HSE06": 231, "DD-r²SCAN": 248, "r²SCAN": 235}, "elastic_constants_in_HSE06_GPa": {"C11": 438, "C12": 66, "C13": 155, "C33": 507, "C44": 116, "C66": 53}, "band_gap_eV": {"HSE06": 7.24, "DD-r²SCAN": 8.67, "r²SCAN": 5.99}, "gap_under_pressure_meV_per_GPa": {"HSE06": 24.6, "DD-r²SCAN": 24.3, "r²SCAN": 24.8}, "dipole_to_add_per_unit_charge_for_the_conduction_band_in_HSE06_eV": [5.8, 5.8, 5.3, 0.0, 0.0, 0.0]}, "states": [{"charge": 1, "net_spin_μB": 0, "structure_in_HSE06": {"point_group_within_0.1_Å": "m", "in_words": "One F has 1 Si at 1.63 Å, and lies on a site of O, which in the perfect crystal has 3 neighbours at a mean 2.00 Å. One Si has 4 O at 1.69 to 1.75 Å and 1 O at 1.97 Å, and lies 0.75 Å from a site of Hf, which in the perfect crystal has 8 neighbours at a mean 2.19 Å. The host's other largest moves are O by 0.39 Å and O by 0.39 Å.", "nearest_atoms_Å": ["F 1.27 0.00 0.58", "Si -1.27 0.00 -0.58", "Si 2.55 0.00 1.59", "O -2.10 0.00 -2.05", "O -2.74 0.00 0.32", "O -0.95 -1.71 -0.46", "O -0.94 1.72 -0.46", "O 0.27 0.00 -1.81"]}, "Bader_charges_and_volumes_in_HSE06": "F -0.88 e and 12.5 Å³; Si +3.30 e and 3.2 Å³; the perfect host's Hf +2.85 e and 9.4 Å³; the perfect host's O -1.54 e and 13.1 Å³; the perfect host's Si +3.30 e and 2.8 Å³", "elastic_dipole_eV": {"HSE06": [-5.2, -20.8, 6.2, 0.0, 5.3, 0.0], "DD-r²SCAN": [-6.8, -22.6, 5.3, 0.0, 5.3, 0.0], "r²SCAN": [-6.0, -21.3, 5.2, 0.0, 4.9, 0.0]}, "relaxation_volume_Å3": {"HSE06": -6.1, "DD-r²SCAN": -6.5, "r²SCAN": -6.4}, "relaxation_volume_with_the_Fermi_level_at_the_conduction_band_Å3": {"HSE06": -2.2, "DD-r²SCAN": -2.6, "r²SCAN": -2.4}, "slopes_of_the_formation_energy": {"meV_per_%_of_biaxial_strain": {"(0 0 1)": {"HSE06": 298, "DD-r²SCAN": 326, "r²SCAN": 305}}, "meV_per_%_of_strain_under_uniaxial_stress": {"[1 0 0]": {"HSE06": 60, "DD-r²SCAN": 71, "r²SCAN": 64}, "[0 1 0]": {"HSE06": 224, "DD-r²SCAN": 238, "r²SCAN": 225}}}}, {"charge": 0, "net_spin_μB": 1, "structure_in_HSE06": {"point_group_within_0.04_Å": "1", "in_words": "One F has 1 Si at 1.61 Å, and lies 0.15 Å from a site of O, which in the perfect crystal has 3 neighbours at a mean 2.00 Å. One Si has 3 O at 1.70 to 1.75 Å, and lies 0.65 Å from a site of Hf, which in the perfect crystal has 8 neighbours at a mean 2.19 Å. The largest moments, in μB, are 0.58 on Si.", "nearest_atoms_Å": ["F 1.33 -0.17 0.39", "Si -1.33 0.17 -0.39", "Si 2.59 -0.17 1.40", "O -2.91 -0.04 0.20", "O -1.00 1.85 -0.59", "O -1.97 -0.08 -2.00"]}, "Bader_charges_and_volumes_in_HSE06": "F -0.88 e and 12.5 Å³; Si +2.51 e and 7.3 Å³", "elastic_dipole_eV": {"HSE06": [6.3, -0.5, 6.4, 1.5, 0.1, -1.5], "DD-r²SCAN": [5.8, -1.3, 6.4, 1.7, 0.3, -1.5], "r²SCAN": [5.7, -1.6, 6.4, 1.5, 0.3, -1.3]}, "relaxation_volume_Å3": {"HSE06": 2.5, "DD-r²SCAN": 2.1, "r²SCAN": 2.1}, "slopes_of_the_formation_energy": {"meV_per_%_of_biaxial_strain": {"(0 0 1)": {"HSE06": -18, "DD-r²SCAN": -6, "r²SCAN": -1}}, "meV_per_%_of_strain_under_uniaxial_stress": {"[1 0 0]": {"HSE06": -44, "DD-r²SCAN": -40, "r²SCAN": -39}, "[0 1 0]": {"HSE06": 27, "DD-r²SCAN": 35, "r²SCAN": 38}}}}, {"charge": -1, "net_spin_μB": 0, "structure_in_HSE06": {"point_group_within_0.1_Å": "1", "in_words": "One F has 1 Si at 1.61 Å, and lies 0.18 Å from a site of O, which in the perfect crystal has 3 neighbours at a mean 2.00 Å. One Si has 3 O at 1.83 to 1.94 Å, and lies 0.48 Å from a site of Hf, which in the perfect crystal has 8 neighbours at a mean 2.19 Å.", "nearest_atoms_Å": ["F 1.30 -0.14 0.34", "Si -1.30 0.14 -0.34", "Si 2.53 -0.12 1.37", "O -3.06 0.03 0.15", "O -1.14 2.02 -0.58", "O -2.10 -0.02 -2.10"]}, "Bader_charges_and_volumes_in_HSE06": "F -0.88 e and 12.4 Å³; Si +1.79 e and 10.5 Å³", "elastic_dipole_eV": {"HSE06": [12.7, 11.4, 16.3, 1.5, 0.1, -2.2], "DD-r²SCAN": [12.9, 11.9, 16.6, 1.8, 0.3, -2.6], "r²SCAN": [12.6, 11.5, 16.0, 1.6, 0.2, -2.3]}, "relaxation_volume_Å3": {"HSE06": 9.0, "DD-r²SCAN": 8.6, "r²SCAN": 8.8}, "relaxation_volume_with_the_Fermi_level_at_the_conduction_band_Å3": {"HSE06": 5.0, "DD-r²SCAN": 4.7, "r²SCAN": 4.9}, "slopes_of_the_formation_energy": {"meV_per_%_of_biaxial_strain": {"(0 0 1)": {"HSE06": -141, "DD-r²SCAN": -147, "r²SCAN": -141}}, "meV_per_%_of_strain_under_uniaxial_stress": {"[1 0 0]": {"HSE06": -74, "DD-r²SCAN": -74, "r²SCAN": -73}, "[0 1 0]": {"HSE06": -60, "DD-r²SCAN": -64, "r²SCAN": -61}}}}], "levels": [{"transition": "(+1/0)", "above_the_valence_band_eV": {"HSE06": 4.6, "DD-r²SCAN": 5.43, "r²SCAN": 3.72}, "growth_of_its_distance_from_the_valence_band_meV_per_GPa": {"HSE06": 54, "DD-r²SCAN": 54, "r²SCAN": 53}, "growth_of_its_distance_from_the_conduction_band_meV_per_GPa": {"HSE06": -29, "DD-r²SCAN": -29, "r²SCAN": -28}}, {"transition": "(0/-1)", "above_the_valence_band_eV": {"HSE06": 5.08, "DD-r²SCAN": 6.23, "r²SCAN": 4.44}, "growth_of_its_distance_from_the_valence_band_meV_per_GPa": {"HSE06": 40, "DD-r²SCAN": 41, "r²SCAN": 42}, "growth_of_its_distance_from_the_conduction_band_meV_per_GPa": {"HSE06": -16, "DD-r²SCAN": -17, "r²SCAN": -17}}], "agreement_of_the_methods": "Each of the defect's volumes and slopes has 3 methods. Of the 18 that aren't close to zero, they agree on every sign, and their range is a median 6% of the largest size. They agree on the order of the charges' volumes. With r²SCAN in a supercell of 360 sites with its own shape and k-point, the relaxation volume of the charge +1 is -6.3 Å³ against -6.4, which differs by 1% of the host's volume per atom. Its dipole's components change by up to 0.2 eV and its principal values by 0.2, of at most 21.3. With r²SCAN in a supercell of 360 sites with its own shape and k-point, the relaxation volume of the charge 0 is 2.0 Å³ against 2.1, which differs by 0% of the host's volume per atom. Its dipole's components change by up to 0.1 eV and its principal values by 0.1, of at most 6.7. With r²SCAN in a supercell of 360 sites with its own shape and k-point, the relaxation volume of the charge -1 is 8.9 Å³ against 8.8, which differs by 0% of the host's volume per atom. Its dipole's components change by up to 0.1 eV and its principal values by 0.0, of at most 16.6.", "series_in_HSE06": {"hydrostatic_pressure": {"volume_change_%": [-1.5, 0.0, 1.5], "pressure_GPa": [3.61, 0.0, -3.33], "band_gap_eV": [7.323, 7.238, 7.152], "charge_+1": {"change_in_formation_energy_meV": [-142, 0, 115], "the_same_at_the_conduction_band_meV": [-57, 0, 29], "mean_distance_from_F_to_its_1_nearest_Si_Å": [1.63, 1.632, 1.634], "mean_distance_from_Si_to_its_4_nearest_O_Å": [1.725, 1.728, 1.729]}, "charge_0": {"change_in_formation_energy_meV": [37, 0, -70], "mean_distance_from_F_to_its_1_nearest_Si_Å": [1.612, 1.615, 1.618], "mean_distance_from_Si_to_its_3_nearest_O_Å": [1.732, 1.726, 1.725]}, "charge_-1": {"change_in_formation_energy_meV": [185, 0, -202], "mean_distance_from_F_to_its_1_nearest_Si_Å": [1.605, 1.609, 1.613], "mean_distance_from_Si_to_its_3_nearest_O_Å": [1.888, 1.892, 1.895]}, "(+1/0)_above_the_valence_band_eV": [4.775, 4.596, 4.412], "(0/-1)_above_the_valence_band_eV": [5.224, 5.076, 4.943]}, "biaxial_strain_on_(0 0 1)": {"strain_%": [-2.0, -1.0, 0.0, 1.0, 2.0], "stress_GPa": [-9.11, -4.33, 0.0, 3.88, 7.31], "volume_change_per_unit_strain": 1.39, "band_gap_eV": [7.374, 7.32, 7.238, 7.15, 7.062], "rise_of_the_valence_top_beyond_its_mean_slope_meV": [-2, 1, 0, 5, 11], "charge_+1": {"change_in_formation_energy_meV": [-680, -315, 0, 277, 507], "the_same_at_the_conduction_band_meV": [-544, -233, 0, 188, 331], "mean_distance_from_F_to_its_1_nearest_Si_Å": [1.628, 1.63, 1.632, 1.634, 1.636], "mean_distance_from_Si_to_its_4_nearest_O_Å": [1.714, 1.721, 1.728, 1.735, 1.741]}, "charge_0": {"change_in_formation_energy_meV": [-172, -33, 0, -82, -218], "mean_distance_from_F_to_its_1_nearest_Si_Å": [1.606, 1.611, 1.615, 1.618, 1.621], "mean_distance_from_Si_to_its_3_nearest_O_Å": [1.791, 1.749, 1.726, 1.757, 1.764]}, "charge_-1": {"change_in_formation_energy_meV": [231, 127, 0, -155, -330], "mean_distance_from_F_to_its_1_nearest_Si_Å": [1.597, 1.603, 1.609, 1.614, 1.618], "mean_distance_from_Si_to_its_3_nearest_O_Å": [1.887, 1.89, 1.892, 1.894, 1.896]}, "(+1/0)_above_the_valence_band_eV": [5.104, 4.878, 4.596, 4.238, 3.871], "(0/-1)_above_the_valence_band_eV": [5.479, 5.236, 5.076, 5.003, 4.964]}, "uniaxial_stress_along_[1 0 0]_unless_another_is_named": {"strain_%": [-1.0, 0.0, 1.0], "stress_GPa": [-4.05, 0.0, 3.74], "volume_change_per_unit_strain": 0.66, "band_gap_eV": [7.277, 7.238, 7.197], "charge_+1": {"direction": ["[0 1 0]", null, "[1 0 0]"], "change_in_formation_energy_meV": [-232, 0, 46], "the_same_at_the_conduction_band_meV": [-193, 0, 5], "mean_distance_from_F_to_its_1_nearest_Si_Å": [1.629, 1.632, 1.631], "mean_distance_from_Si_to_its_4_nearest_O_Å": [1.72, 1.728, 1.728]}, "charge_0": {"direction": ["[0 1 0]", null, "[1 0 0]"], "change_in_formation_energy_meV": [-56, 0, -54], "mean_distance_from_F_to_its_1_nearest_Si_Å": [1.613, 1.615, 1.616], "mean_distance_from_Si_to_its_3_nearest_O_Å": [1.74, 1.726, 1.728]}, "charge_-1": {"direction": ["[0 1 0]", null, "[1 0 0]"], "change_in_formation_energy_meV": [53, 0, -80], "mean_distance_from_F_to_its_1_nearest_Si_Å": [1.607, 1.609, 1.611], "mean_distance_from_Si_to_its_3_nearest_O_Å": [1.892, 1.892, 1.893]}, "(+1/0)_above_the_valence_band_eV": [4.773, 4.596, 4.495], "(0/-1)_above_the_valence_band_eV": [5.185, 5.076, 5.05]}}, "run_times": ["HSE06 relaxation and search for lower states of the perfect supercell, in the DFT code (180 atoms): 38 s on one H200.", "HSE06 relaxation and search for lower states, in the DFT code, 4 runs (180 atoms): 41 to 63 s each on one H100.", "HSE06 relaxations and searches for lower states under strain of the perfect supercell, in the DFT code, 4 runs (180 atoms): 69 to 143 s each on one H200.", "HSE06 relaxations and searches for lower states under strain, in the DFT code, 3 runs (180 atoms): 244 to 295 s each on one H100.", "DD-r²SCAN relaxation and search for lower states of the perfect supercell, in the DFT code (180 atoms): 55 s on one H200.", "DD-r²SCAN relaxation and search for lower states, in the DFT code, 3 runs (180 atoms): 54 to 65 s each on one H100.", "r²SCAN relaxation and search for lower states of the perfect supercell, in the DFT code (180 atoms): 201 s on 16 vCPUs (AMD EPYC).", "r²SCAN relaxation and search for lower states, in the DFT code, 3 runs (180 atoms): 246 to 509 s each on 16 vCPUs (AMD EPYC 9755, Intel Xeon 6975P-C, Intel Xeon Platinum 8488C).", "r²SCAN relaxation and search for lower states of the perfect supercell, in the DFT code (360 atoms): 576 s on 32 vCPUs (AMD EPYC).", "r²SCAN relaxation and search for lower states, in the DFT code, 3 runs (360 atoms): 713 to 1,332 s each on 32 vCPUs (AMD EPYC 9755)."]}